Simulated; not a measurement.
{"property": "how strain changes a point defect's energies", "host": "quartz-type GeO2", "formula": "GeO2", "defect": "B on a site of Ge", "symbol": "B_Ge", "method": "Plane-wave PAW DFT, in a supercell of 126 sites with one k-point away from Γ, Gaussian smearing of 0.01 eV and no symmetry, at 0 K and without vibrations, dispersion or spin–orbit coupling. Each charge starts from its own lowest site, structure and spin, which a search of many sites, rebonded shapes and random moves had found in r²SCAN and HSE06, without strain and with an older build. HSE06 relaxed the atoms to 0.005 eV/Å without strain, and to 0.01 at each strain of the series. DD-r²SCAN and r²SCAN each moved the atoms again, without strain. Each method has its own lattice and elastic constants, and its cutoff's middle is 510 eV in HSE06, 570 eV in DD-r²SCAN and 570 eV in r²SCAN. DD-r²SCAN is a dielectric-dependent global hybrid on r²SCAN, whose 33.9% of exact exchange is the inverse of r²SCAN's optical permittivity. Each relaxed cell was searched for lower electronic states, with an open shell's net spin held. A strained one starts from the unstrained structure and magnetic order, so another form may come lower under strain. Dipoles come from the stress less the perfect supercell's, averaged over the defect's own symmetry. Charged formation energies have Kumagai and Oba's correction, with r²SCAN's static permittivity and its slope in the strain. Their dipoles take the band edge's own slope, in place of the program's estimated offset.", "known_error": "Against measurements, and as a share of their mean size, HSE06 missed the volumes of 12 dopants in Si, Ge, GaAs and diamond by 20% on average, the pressure shifts of 16 levels in Si, Ge, GaAs and InP by 19%, and the traceless dipoles of 6 defects in Si and diamond by 26%, with every clear sign right. Most of those levels' shifts are largely the band's own. No other host was checked, and so no oxide or nitride.", "definitions": "Strain and stress are positive in tension. The conventional cell's a lies along x and its b in the plane of x and y, and tensors are listed as xx, yy, zz, yz, xz and xy. The elastic dipole is minus the formation energy's slope in the strain, with the atoms' chemical potentials fixed. The relaxation volume is that energy's slope in the pressure, where 1 Å³ is 6.24 meV/GPa. It's the crystal's change of volume at a fixed number of sites. An atom's listed neighbours are only its nearest, and may leave out bonds that are over about a tenth longer. A charged defect's values depend on where its electrons go, and have the Fermi level tied to the valence band's top unless they name the conduction band. Where a strain splits either edge, dipoles and slopes take its mean, while the series takes the highest valence state and the lowest conduction one. Under biaxial strain the crystal is a film on the named plane with a free face, and under uniaxial stress a bar along the named direction with free sides, both by linear elasticity. Slopes are for the printed orientation under each equivalent plane or direction. The series takes at each sign the one that lowers the energy most, as if the defect could turn. Each charge is oriented and turned by itself, so the difference of two charges' printed slopes needn't be a level's. The values hold only for the printed form and its copies under the host's symmetry. Any form on an unlike site or along an unlike bond wasn't strained, though it can lie close in energy and have slopes of the other sign.", "notes": ["By the search it can also take the charge +1, at which it wasn't strained.", "All the methods share a supercell and k-point that needn't have the host's symmetry. Where an unpaired electron has nearly equal orbitals to choose from, that can pick one or turn the dipole."], "host_crystal": {"space_group": "P3_121", "a_b_c_Å": {"HSE06": [5.066, 5.066, 5.698], "DD-r²SCAN": [4.996, 4.996, 5.633], "r²SCAN": [4.987, 4.987, 5.675]}, "volume_per_atom_Å3": {"HSE06": 14.07, "DD-r²SCAN": 13.53, "r²SCAN": 13.58}, "bulk_modulus_GPa": {"HSE06": 37, "DD-r²SCAN": 39, "r²SCAN": 40}, "elastic_constants_in_HSE06_GPa": {"C11": 62, "C12": 19, "C13": 22, "C14": -3, "C24": 3, "C33": 99, "C44": 37, "C56": -3, "C66": 22}, "band_gap_eV": {"HSE06": 5.51, "DD-r²SCAN": 7.84, "r²SCAN": 4.22}, "gap_under_pressure_meV_per_GPa": {"HSE06": 56.0, "DD-r²SCAN": 51.3, "r²SCAN": 41.7}, "dipole_to_add_per_unit_charge_for_the_conduction_band_in_HSE06_eV": [2.2, 2.2, 1.5, 0.0, 0.0, 0.0]}, "states": [{"charge": 0, "net_spin_μB": 1, "structure_in_HSE06": {"point_group_within_0.04_Å": "1", "in_words": "One B has 3 O at 1.37 to 1.38 Å, and lies 0.68 Å from a site of Ge, which in the perfect crystal has 4 neighbours at a mean 1.74 Å. The host's other largest moves are O by 0.37 Å. The largest moments, in μB, are 0.91 on O.", "nearest_atoms_Å": ["B 0.00 0.00 0.00", "O -0.48 -0.96 -0.85", "O -0.78 0.82 0.79", "O 1.37 0.08 0.14", "O -0.10 1.65 -1.97"]}, "Bader_charges_and_volumes_in_HSE06": "B +2.44 e and 1.4 Å³; the perfect host's Ge +2.60 e and 7.5 Å³; the perfect host's O -1.30 e and 17.3 Å³", "elastic_dipole_eV": {"HSE06": [-3.4, -0.5, -2.7, -3.3, -0.6, 0.2], "DD-r²SCAN": [-3.4, -0.8, -2.9, -3.1, -0.5, 0.0], "r²SCAN": [-3.3, -1.1, -3.6, -3.1, -0.5, -0.3]}, "relaxation_volume_Å3": {"HSE06": -8.9, "DD-r²SCAN": -9.2, "r²SCAN": -9.9}, "slopes_of_the_formation_energy": {"meV_per_%_of_biaxial_strain": {"(0 0 1)": {"HSE06": 27, "DD-r²SCAN": 30, "r²SCAN": 28}}, "meV_per_%_of_strain_under_uniaxial_stress": {"[1 0 0]": {"HSE06": 31, "DD-r²SCAN": 30, "r²SCAN": 24}, "[1 1 0]": {"HSE06": -2, "DD-r²SCAN": 1, "r²SCAN": 6}, "[0 1 0]": {"HSE06": 1, "DD-r²SCAN": 1, "r²SCAN": -1}}}}, {"charge": -1, "net_spin_μB": 0, "structure_in_HSE06": {"point_group_within_0.1_Å": "2", "in_words": "One B has 4 O at 1.48 to 1.49 Å, and lies on a site of Ge, which in the perfect crystal has 4 neighbours at a mean 1.74 Å. The host's other largest moves are O by 0.31 Å and O by 0.31 Å.", "nearest_atoms_Å": ["B 0.00 0.00 0.00", "O -0.54 -1.31 -0.39", "O 1.41 -0.19 0.40", "O -0.73 0.55 1.17", "O -0.10 0.91 -1.17"]}, "Bader_charges_and_volumes_in_HSE06": "B +2.44 e and 1.2 Å³", "elastic_dipole_eV": {"HSE06": [-4.9, -3.3, -7.4, 0.0, 0.0, -1.4], "DD-r²SCAN": [-4.8, -3.3, -7.8, 0.0, 0.0, -1.4], "r²SCAN": [-4.6, -3.3, -7.7, 0.0, 0.0, -1.1]}, "relaxation_volume_Å3": {"HSE06": -20.4, "DD-r²SCAN": -19.7, "r²SCAN": -18.4}, "relaxation_volume_with_the_Fermi_level_at_the_conduction_band_Å3": {"HSE06": -29.4, "DD-r²SCAN": -27.9, "r²SCAN": -25.1}, "slopes_of_the_formation_energy": {"meV_per_%_of_biaxial_strain": {"(0 0 1)": {"HSE06": 49, "DD-r²SCAN": 49, "r²SCAN": 44}}, "meV_per_%_of_strain_under_uniaxial_stress": {"[1 0 0], [1 1 0]": {"HSE06": 28, "DD-r²SCAN": 28, "r²SCAN": 24}, "[0 1 0]": {"HSE06": -2, "DD-r²SCAN": -3, "r²SCAN": -2}}}}], "levels": [{"transition": "(0/-1)", "above_the_valence_band_eV": {"HSE06": 2.11, "DD-r²SCAN": 3.47, "r²SCAN": 1.15}, "growth_of_its_distance_from_the_valence_band_meV_per_GPa": {"HSE06": -71, "DD-r²SCAN": -65, "r²SCAN": -53}, "growth_of_its_distance_from_the_conduction_band_meV_per_GPa": {"HSE06": 127, "DD-r²SCAN": 117, "r²SCAN": 95}}], "agreement_of_the_methods": "Each of the defect's volumes and slopes has 3 methods. Of the 9 that aren't close to zero, they agree on every sign, and their range is a median 15% of the largest size. They agree on the order of the charges' volumes.", "series_in_HSE06": {"hydrostatic_pressure": {"volume_change_%": [-1.5, 0.0, 1.5], "pressure_GPa": [0.57, 0.0, -0.55], "band_gap_eV": [5.543, 5.513, 5.48], "charge_0": {"change_in_formation_energy_meV": [-32, 0, 29], "mean_distance_from_B_to_its_3_nearest_O_Å": [1.375, 1.375, 1.375]}, "charge_-1": {"change_in_formation_energy_meV": [-70, 0, 69], "mean_distance_from_B_to_its_4_nearest_O_Å": [1.48, 1.481, 1.482]}, "(0/-1)_above_the_valence_band_eV": [2.074, 2.113, 2.153]}, "biaxial_strain_on_(0 0 1)": {"strain_%": [-2.0, -1.0, 0.0, 1.0, 2.0], "stress_GPa": [-1.51, -0.73, 0.0, 0.7, 1.36], "volume_change_per_unit_strain": 1.55, "band_gap_eV": [5.557, 5.546, 5.513, 5.474, 5.432], "rise_of_the_valence_top_beyond_its_mean_slope_meV": [26, 3, 0, 0, 0], "charge_0": {"change_in_formation_energy_meV": [-58, -27, 0, 24, 46], "mean_distance_from_B_to_its_3_nearest_O_Å": [1.374, 1.375, 1.375, 1.375, 1.376]}, "charge_-1": {"change_in_formation_energy_meV": [-121, -50, 0, 48, 96], "mean_distance_from_B_to_its_4_nearest_O_Å": [1.479, 1.48, 1.481, 1.482, 1.482]}, "(0/-1)_above_the_valence_band_eV": [2.05, 2.09, 2.113, 2.136, 2.163]}, "uniaxial_stress_along_[1 0 0]_unless_another_is_named": {"strain_%": [-1.0, 0.0, 1.0], "stress_GPa": [-0.52, 0.0, 0.54], "volume_change_per_unit_strain": 0.58, "band_gap_eV": [5.525, 5.513, 5.498], "charge_0": {"direction": ["[1 0 0]", null, "[1 1 0]"], "change_in_formation_energy_meV": [-30, 0, -4], "mean_distance_from_B_to_its_3_nearest_O_Å": [1.374, 1.375, 1.375]}, "charge_-1": {"direction": ["[1 0 0]", null, "[0 1 0]"], "change_in_formation_energy_meV": [-28, 0, -2], "mean_distance_from_B_to_its_4_nearest_O_Å": [1.48, 1.481, 1.481]}, "(0/-1)_above_the_valence_band_eV": [2.115, 2.113, 2.115]}}, "run_times": ["HSE06 relaxation and search for lower states of the perfect supercell, in the DFT code (126 atoms): 28 s on one H200.", "HSE06 relaxation and search for lower states, in the DFT code, 2 runs (126 atoms): 1,445 to 2,785 s each on 16 vCPUs (AMD EPYC 9755).", "HSE06 relaxations and searches for lower states under strain of the perfect supercell, in the DFT code, 5 runs (126 atoms): 38 to 70 s each on one H200.", "HSE06 relaxations and searches for lower states under strain, in the DFT code, 2 runs (126 atoms): 5,672 to 10,566 s each on 16 vCPUs (AMD EPYC, Intel Xeon).", "DD-r²SCAN relaxation and search for lower states of the perfect supercell, in the DFT code (126 atoms): 34 s on one H200.", "DD-r²SCAN relaxation and search for lower states, in the DFT code, 2 runs (126 atoms): 1,209 to 1,655 s each on 16 vCPUs (AMD EPYC).", "r²SCAN relaxation and search for lower states of the perfect supercell, in the DFT code (126 atoms): 163 s on 8 vCPUs (AMD EPYC).", "r²SCAN relaxation and search for lower states, in the DFT code, 2 runs (126 atoms): 91 to 418 s each on 8 vCPUs (AMD EPYC, Intel Xeon)."]}